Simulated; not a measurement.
{"material": "P-3m1 HfS₂(0001) on R-3m Ba₃Nb₂O₈(0001)", "family": "junctions of semiconductors and insulators", "design": {"substrate": "Ba3Nb2O8", "film": "HfS2", "fit": 1}, "method": "One abrupt interface between two stoichiometric slabs in vacuum, at 0 K, with the film strained to the substrate. Indices are on the axes of each space group's standard setting. Each crystal was relaxed beforehand in r²SCAN+rVV10 in VASP. The learned potential PET-MAD ranked its faces and endings, and with D3 chose the arrangement, and but for magnetic metals and some other magnets set the film's thinning and inner displacements and each slab's far face, which DFT holds as they are. r²SCAN+rVV10 in our DFT code (PAW, 480 eV, dipole correction) relaxed up to 6 Å on each side of the interface, and the same atoms of each slab alone, for up to three pairs of endings. The values are those of the pair with the highest work of separation less the cost of its two cuts, which is the potential's less what the bare slabs gain in DFT. Band edges are those of the unstrained bulk crystals in HSE06, plus any spin–orbit shift from r²SCAN in VASP, lined up by the atoms' potentials in each slab's middle, and followed to the interface along any field there.", "check_against_measurements": {"summary": "The valence offsets were compared with published measurements on 103 pairs, whatever face was measured, and the conduction offsets on 40, many of them derived from measured gaps. They were 0.91 and 0.93 eV off (root mean square). Half of the valence offsets were within 0.38 eV, but 19 missed by over 1 eV, and the worst by 3.9 eV. Sorted afterwards, those with a face that is said to be made neutral by a partly filled plane, or with a warning of a field, did no better than predicting no change, and those with a gap of over 6 eV were about 1.2 eV off. The work and the dipole are unchecked. About a fifth of the library was added after this comparison: most of its magnets, ordered alloys and semimetals, every crystal of over 24 atoms, and those with Pr, Nd or a noble gas.", "properties": {"valence offset": {"bar": "missed, with a mean error in a change of 0.92 eV, against a bar of 0.35 and 1.76 for predicting no change", "least_change_taken_as_resolved": "0.95 eV"}, "conduction offset": {"bar": "missed, with a mean error in a change of 0.70 eV, against a bar of 0.35 and 1.42 for predicting no change", "least_change_taken_as_resolved": "0.95 eV"}}}, "known_limit": "Our DFT code often warns that a k-mesh, which is shifted off Γ, lacks the crystal's symmetry. For 107 bulk crystals with that warning, the HSE06 gaps were within 0.1 eV of VASP's. Its effect on the slabs is untested.", "warnings": ["Nothing tests how far the two crystals would react in time, or whether this interface could be grown. Other faces, endings or oxygen contents can give very different values."], "substrate": {"formula": "Ba3Nb2O8", "space_group": "R-3m", "lattice_lengths_A": [6.006, 6.006, 21.349], "face": "(0001)", "cells_in_the_ending": 1, "outer_planes_before_relaxing": "Ba, O₃ at 0.7 Å, Nb at 1.3 Å, O at 2.6 Å", "on_the_relaxed_bare_face": "each element's outermost atom lies at a depth of 0.0 Å for Ba, 0.5 Å for O and 1.2 Å for Nb", "hse06_gap_eV": 6.19, "r2scan_rvv10_gap_without_spin_orbit_coupling_eV": 5.24, "spin_orbit_coupling_included": true, "bare_ionisation_energy_eV": 5.42, "bare_electron_affinity_eV": -0.77}, "film": {"formula": "HfS2", "space_group": "P-3m1", "lattice_lengths_A": [3.63, 3.63, 5.885], "face": "(0001)", "cells_in_the_ending": 1, "outer_planes_before_relaxing": "S, Hf at 1.4 Å, S at 2.9 Å", "on_the_relaxed_bare_face": "each element's outermost atom lies at a depth of 0.0 Å for S and 1.5 Å for Hf", "note": "The lattice lengths are the unstrained crystal's, and the bare levels the strained film's.", "hse06_gap_eV": 1.85, "r2scan_rvv10_gap_without_spin_orbit_coupling_eV": 1.33, "spin_orbit_coupling_included": true, "bare_ionisation_energy_eV": 6.62, "bare_electron_affinity_eV": 4.78}, "fit": "3 cells of HfS₂(0001) on 1 of Ba₃Nb₂O₈(0001), with [01-10] along [1-210], in 31.2 Å² and 75 atoms; the film is strained by −4.5% and −4.5% in the plane and +4.3% along its normal", "values": {"valence_offset_eV": -0.23, "conduction_offset_eV": -4.57, "work_of_separation_J_per_m2": 0.33, "shortest_distance_across_A": 3.46, "interface_dipole_eV": 0.98, "alignment": "staggered (type II), with the lower conduction edge in HfS₂ and the higher valence edge in Ba₃Nb₂O₈"}, "standard_errors": {}, "definitions": {"valence_offset_eV": "The film's valence edge less the substrate's.", "conduction_offset_eV": "The film's conduction edge less the substrate's.", "work_of_separation_J_per_m2": "The energy to part the interface into two relaxed slabs, with the film still strained.", "shortest_distance_across_A": "The shortest distance between an atom of the substrate and one of the film.", "interface_dipole_eV": "How far joining raises the film's levels against the substrate's, from where a common vacuum level puts them."}, "search": ["the learned potential PET-MAD, with D3's dispersion, relaxed 32 placings, and has a work of separation of 0.56 J/m² for this one", "Ba₃Nb₂O₈ ends, before relaxing and in one cell of its face, in Ba, O₃ at 0.7 Å, Nb at 1.3 Å, O at 2.6 Å", "HfS₂ ends, before relaxing and in one cell of its face, in S, Hf at 1.4 Å, S at 2.9 Å"], "other_endings": [], "bonding": "shortest distance across 3.46 Å (S–Ba, the film's atom first); contacts within 1.17 times their covalent radii and 0.7 Å of both atoms' shortest: S–Ba 9.6 per nm² at 3.46–3.48 Å", "structure": {"cell_A": [[6.006, 0.0, 0.0], [-3.003, 5.201, 0.0], [0.0, 0.0, 57.6]], "symbols": "Ba O O O Nb O Ba O Nb O O O Ba Ba O O O Nb O Ba O Nb O O O Ba Ba O O O Nb O Ba O Nb O O O Ba S Hf S S Hf S S Hf S S Hf S S Hf S S Hf S S Hf S S Hf S S Hf S S Hf S S Hf S S Hf S", "substrate_atoms": 39, "positions_from_the_learned_potential_A": [[3.0, 5.2, 6.91], [4.67, 2.22, 7.5], [1.75, 2.94, 7.51], [2.59, 0.05, 7.49], [3.0, 1.73, 8.12], [-2.99, 5.19, 9.35], [-0.01, 3.48, 9.56], [3.01, 1.7, 9.97], [0.0, 0.0, 11.19], [1.5, 4.33, 11.81], [-1.5, 4.33, 11.81], [0.0, 1.74, 11.81], [3.0, 1.73, 12.5], [-0.0, 3.47, 13.9], [1.51, 0.87, 14.6], [4.5, 0.87, 14.6], [3.0, 3.46, 14.6], [-3.0, 5.2, 15.22], [-0.0, 3.47, 16.46], [3.0, 1.73, 16.76], [0.0, 0.0, 17.06], [0.0, 3.47, 18.3], [4.5, 2.6, 18.92], [1.51, 2.6, 18.92], [3.0, 0.01, 18.92], [0.0, 0.0, 19.62], [3.0, 1.73, 21.02], [1.51, 4.34, 21.71], [-1.51, 4.34, 21.71], [0.0, 1.73, 21.71], [-0.0, 3.47, 22.34], [2.96, 1.52, 23.52], [0.07, 0.08, 23.99], [-0.08, 3.38, 24.17], [3.03, 1.72, 25.37], [1.79, 0.55, 26.07], [4.7, 1.27, 26.0], [2.59, 3.44, 25.87], [0.05, 3.46, 26.68], [3.03, 1.72, 50.69], [-0.97, 1.72, 49.18], [1.03, 5.19, 47.67], [3.03, 1.73, 44.64], [-0.97, 1.73, 43.13], [1.03, 5.2, 41.62], [3.03, 1.73, 38.51], [-0.97, 1.73, 37.0], [1.03, 5.2, 35.49], [3.04, 1.73, 32.46], [-0.96, 1.74, 30.97], [4.04, 0.01, 29.44], [0.03, 3.46, 50.69], [2.03, 3.45, 49.18], [1.03, 1.73, 47.67], [0.03, 3.46, 44.64], [2.03, 3.46, 43.13], [1.03, 1.73, 41.62], [0.03, 3.46, 38.51], [2.03, 3.46, 37.0], [1.03, 1.73, 35.49], [0.03, 3.47, 32.47], [2.03, 3.47, 30.98], [1.04, 1.73, 29.45], [-2.98, 5.19, 50.69], [-0.97, 5.19, 49.18], [-1.97, 3.46, 47.67], [-2.98, 5.2, 44.64], [-0.97, 5.2, 43.13], [-1.98, 3.46, 41.62], [-2.98, 5.2, 38.51], [-0.97, 5.2, 37.0], [-1.98, 3.46, 35.49], [0.04, 0.0, 32.46], [-0.96, 5.2, 30.96], [-1.98, 3.47, 29.44]], "relaxed_positions_A": [[3.0, 5.2, 6.91], [4.67, 2.22, 7.5], [1.75, 2.94, 7.51], [2.59, 0.05, 7.49], [3.0, 1.73, 8.12], [-2.99, 5.19, 9.35], [-0.01, 3.48, 9.56], [3.01, 1.7, 9.97], [0.0, 0.0, 11.19], [1.5, 4.33, 11.81], [-1.5, 4.33, 11.81], [0.0, 1.74, 11.81], [3.0, 1.73, 12.5], [0.0, 3.47, 13.9], [1.51, 0.87, 14.6], [4.5, 0.87, 14.6], [3.0, 3.46, 14.6], [-3.0, 5.2, 15.22], [0.0, 3.47, 16.46], [3.0, 1.73, 16.76], [0.0, 0.0, 17.06], [0.0, 3.47, 18.3], [4.5, 2.6, 18.92], [1.51, 2.6, 18.92], [3.0, 0.01, 18.92], [0.0, 0.0, 19.62], [3.0, 1.73, 21.02], [1.51, 4.34, 21.71], [-1.51, 4.34, 21.71], [0.0, 1.73, 21.71], [-0.0, 3.47, 22.32], [2.94, 1.44, 23.58], [0.09, 0.1, 23.95], [-0.1, 3.35, 24.16], [3.03, 1.71, 25.41], [1.77, 0.59, 26.16], [4.69, 1.24, 26.06], [2.63, 3.45, 25.89], [0.06, 3.46, 26.6], [3.04, 1.73, 50.63], [-0.96, 1.73, 49.12], [1.03, 5.2, 47.62], [3.04, 1.74, 44.59], [-0.96, 1.74, 43.08], [1.03, 5.2, 41.57], [3.04, 1.74, 38.45], [-0.96, 1.74, 36.94], [1.03, 5.2, 35.43], [3.04, 1.74, 32.45], [-0.96, 1.74, 30.94], [4.05, 0.01, 29.43], [0.03, 3.46, 50.63], [2.04, 3.46, 49.12], [1.03, 1.73, 47.62], [0.03, 3.47, 44.59], [2.04, 3.47, 43.08], [1.03, 1.73, 41.57], [0.03, 3.47, 38.45], [2.04, 3.47, 36.94], [1.03, 1.73, 35.43], [0.04, 3.47, 32.45], [2.03, 3.47, 30.94], [1.04, 1.73, 29.43], [-2.97, 5.2, 50.63], [-0.96, 5.19, 49.12], [-1.97, 3.47, 47.62], [-2.97, 5.2, 44.59], [-0.96, 5.2, 43.08], [-1.97, 3.47, 41.57], [-2.97, 5.2, 38.45], [-0.96, 5.2, 36.94], [-1.97, 3.47, 35.43], [0.04, 0.0, 32.45], [-0.96, 5.2, 30.94], [-1.98, 3.47, 29.43]], "largest_force_eV_per_A": 0.018}, "notes_on_the_results": {"warnings": ["In the slab of HfS₂, the elements' potentials have shifted from the bulk's by amounts that differ by 0.45 eV, and their mean places its edges."]}, "run_times": ["structure search with the learned potential PET-MAD and D3 (75 atoms): 130 s on 16 vCPUs (AMD EPYC).", "r²SCAN+rVV10 potentials and edges of a bulk crystal in our DFT code, 2 runs (3 to 13 atoms): 5 to 6 s each on 16 vCPUs (AMD EPYC).", "HSE06 band edges of a bulk crystal in our DFT code, 2 runs (3 to 13 atoms): 8 to 11 s each on 16 vCPUs (AMD EPYC).", "r²SCAN+rVV10 relaxation of a slab in our DFT code, 3 runs (36 to 75 atoms): 48 to 255 s each on 16 vCPUs (Intel Xeon).", "r²SCAN+rVV10 single point of a slab in our DFT code, 3 runs (36 to 75 atoms): 27 to 148 s each on 16 vCPUs (Intel Xeon)."]}